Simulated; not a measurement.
{"series": "Selective deposition: ZrCl₄ [zirconium tetrachloride] on a layer of each inhibitor on amorphous HfO₂ with 6.7 OH per nm²", "what_changes": "the inhibitor", "about": "These values are gathered from the members' own records, and the series may have further members that aren't given here. A pair of members is compared in the methods that have both. The methods disagree on it if two put it in opposite orders, each by more than any stated margin, and it's otherwise too close to tell if one is within that margin. Signs are counted likewise. A percentage is null where the mean size is within the margin. Agreement between methods doesn't show that they're right.", "quantities": [{"quantity": "the whole precursor's adsorption energy on the full layer, in eV", "methods_and_checks": ["Plane-wave PAW DFT on slabs in the DFT code. Learned potentials proposed the structures, r²SCAN+rVV10 converged them, and any other method is a single point on those. Energies have no zero-point terms. Each member has the fastest of its searched reactions, by transition-state theory at 250 °C and 10 Pa, so the sort can change along the series. A product can fall back until its by-product leaves, or until a further step uses it up, which is assumed to take a second. An H atom that splits off an arriving molecule on a metal is assumed not to return. The layer is one packing in a small periodic cell, on an ideal slab, and a missing molecule repeats in every cell. A real layer has a range of gaps, and boundaries and dirt, and can spread aside to make room. A co-reactant can also change it, as by hydrolysing a silane's remaining ligands. So these numbers don't say whether a real film grows. No barrier in a layer has been checked against a measurement. Forty cases on layers were searched again, from another seed and with twice the effort. In r²SCAN+rVV10, 76 bound states moved by 0.06 eV on average (5% of the binding), and three were lower by 0.2 to 0.9 eV. 126 reactions' tops moved by 0.15 eV (13% of their mean distance from the gas's level): 12 were lower by 0.2 to 1.3 eV, and 14 higher by 0.2 to 1.0. So the fastest rate at 250 °C moved over a hundredfold on 17 of 75 faces. Both searches share their potentials and their rules for sites, and can miss the same path. These are calculated steps on ideal slabs, and no forecast of whether or where a film grows, even where the methods agree. A rule that we built on such steps called 22 of 50 published cases of selective deposition rightly (44%), where always saying “no selectivity” gets 25."], "members": [{"member": "BuSH [butanethiol]", "r²SCAN+rVV10": -1.57, "rev-vdW-DF2": -1.3, "optB88-vdW": -1.57, "HSE06-D3(BJ)": -1.71, "ωB97M-V": -1.75}, {"member": "SiMe₃(NMe₂) [(dimethylamino)trimethylsilane]", "r²SCAN+rVV10": -1.22, "rev-vdW-DF2": -0.78, "optB88-vdW": -1.12, "HSE06-D3(BJ)": -1.48, "ωB97M-V": -1.55}, {"member": "aniline", "r²SCAN+rVV10": -0.65, "rev-vdW-DF2": -0.49, "optB88-vdW": -0.69, "HSE06-D3(BJ)": -0.71, "ωB97M-V": -0.72}], "agreement": {"margin": 0.1, "all methods": {"on_each_member's_sign": {"agree": 3, "disagree": 0}, "on_each_pair's_order": {"agree": 3, "disagree": 0}}, "rev-vdW-DF2 against r²SCAN+rVV10": {"on_each_member's_sign": {"agree": 3, "disagree": 0}, "on_each_pair's_order": {"agree": 3, "disagree": 0}, "mean_difference": 0.29, "mean_absolute_difference_as_percent_of_the_mean_size": 25.3, "mean_absolute_difference_in_changes_between_members_as_percent_of_their_mean_size": 30.4}, "optB88-vdW against r²SCAN+rVV10": {"on_each_member's_sign": {"agree": 3, "disagree": 0}, "on_each_pair's_order": {"agree": 3, "disagree": 0}, "mean_difference": 0.02, "mean_absolute_difference_as_percent_of_the_mean_size": 4.1, "mean_absolute_difference_in_changes_between_members_as_percent_of_their_mean_size": 15.2}, "HSE06-D3(BJ) against r²SCAN+rVV10": {"on_each_member's_sign": {"agree": 3, "disagree": 0}, "on_each_pair's_order": {"agree": 3, "disagree": 0}, "mean_difference": -0.153, "mean_absolute_difference_as_percent_of_the_mean_size": 13.4, "mean_absolute_difference_in_changes_between_members_as_percent_of_their_mean_size": 21.7}, "ωB97M-V against r²SCAN+rVV10": {"on_each_member's_sign": {"agree": 3, "disagree": 0}, "on_each_pair's_order": {"agree": 3, "disagree": 0}, "mean_difference": -0.193, "mean_absolute_difference_as_percent_of_the_mean_size": 16.9, "mean_absolute_difference_in_changes_between_members_as_percent_of_their_mean_size": 28.3}}}, {"quantity": "the energy of the fastest reaction's top on the full layer, from the reactants, in eV", "methods_and_checks": ["Plane-wave PAW DFT on slabs in the DFT code. Learned potentials proposed the structures, r²SCAN+rVV10 converged them, and any other method is a single point on those. Energies have no zero-point terms. Each member has the fastest of its searched reactions, by transition-state theory at 250 °C and 10 Pa, so the sort can change along the series. A product can fall back until its by-product leaves, or until a further step uses it up, which is assumed to take a second. An H atom that splits off an arriving molecule on a metal is assumed not to return. The layer is one packing in a small periodic cell, on an ideal slab, and a missing molecule repeats in every cell. A real layer has a range of gaps, and boundaries and dirt, and can spread aside to make room. A co-reactant can also change it, as by hydrolysing a silane's remaining ligands. So these numbers don't say whether a real film grows. No barrier in a layer has been checked against a measurement. Forty cases on layers were searched again, from another seed and with twice the effort. In r²SCAN+rVV10, 76 bound states moved by 0.06 eV on average (5% of the binding), and three were lower by 0.2 to 0.9 eV. 126 reactions' tops moved by 0.15 eV (13% of their mean distance from the gas's level): 12 were lower by 0.2 to 1.3 eV, and 14 higher by 0.2 to 1.0. So the fastest rate at 250 °C moved over a hundredfold on 17 of 75 faces. Both searches share their potentials and their rules for sites, and can miss the same path. These are calculated steps on ideal slabs, and no forecast of whether or where a film grows, even where the methods agree. A rule that we built on such steps called 22 of 50 published cases of selective deposition rightly (44%), where always saying “no selectivity” gets 25."], "members": [{"member": "BuSH [butanethiol]", "note": "O–H* + ZrCl₄ → O–ZrCl₃* + HCl. Its top is a constrained structure, and no saddle. Somewhere on its path other bonds changed too, or an inhibitor was pushed up.", "r²SCAN+rVV10": -0.76, "rev-vdW-DF2": -0.57, "optB88-vdW": -0.77, "HSE06-D3(BJ)": -0.88, "ωB97M-V": -0.84}, {"member": "SiMe₃(NMe₂) [(dimethylamino)trimethylsilane]", "note": "O–H* + ZrCl₄ → O–ZrCl₃* + HCl.", "r²SCAN+rVV10": -0.31, "rev-vdW-DF2": 0.03, "optB88-vdW": -0.3, "HSE06-D3(BJ)": -0.52, "ωB97M-V": -0.53}, {"member": "aniline", "note": "O–H* + ZrCl₄ → O–ZrCl₃* + HCl. Somewhere on its path other bonds changed too, or an inhibitor was pushed up.", "r²SCAN+rVV10": 0.56, "rev-vdW-DF2": 0.85, "optB88-vdW": 0.57, "HSE06-D3(BJ)": 0.51, "ωB97M-V": 0.26}], "agreement": {"margin": 0.1, "all methods": {"on_each_member's_sign": {"agree": 2, "disagree": 0, "too_close_to_tell": 1}, "on_each_pair's_order": {"agree": 3, "disagree": 0}}, "rev-vdW-DF2 against r²SCAN+rVV10": {"on_each_member's_sign": {"agree": 2, "disagree": 0, "too_close_to_tell": 1}, "on_each_pair's_order": {"agree": 3, "disagree": 0}, "mean_difference": 0.273, "mean_absolute_difference_as_percent_of_the_mean_size": 50.3, "mean_absolute_difference_in_changes_between_members_as_percent_of_their_mean_size": 11.4}, "optB88-vdW against r²SCAN+rVV10": {"on_each_member's_sign": {"agree": 3, "disagree": 0}, "on_each_pair's_order": {"agree": 3, "disagree": 0}, "mean_difference": 0.00333, "mean_absolute_difference_as_percent_of_the_mean_size": 1.8, "mean_absolute_difference_in_changes_between_members_as_percent_of_their_mean_size": 1.5}, "HSE06-D3(BJ) against r²SCAN+rVV10": {"on_each_member's_sign": {"agree": 3, "disagree": 0}, "on_each_pair's_order": {"agree": 3, "disagree": 0}, "mean_difference": -0.127, "mean_absolute_difference_as_percent_of_the_mean_size": 23.3, "mean_absolute_difference_in_changes_between_members_as_percent_of_their_mean_size": 12.1}, "ωB97M-V against r²SCAN+rVV10": {"on_each_member's_sign": {"agree": 3, "disagree": 0}, "on_each_pair's_order": {"agree": 3, "disagree": 0}, "mean_difference": -0.2, "mean_absolute_difference_as_percent_of_the_mean_size": 36.8, "mean_absolute_difference_in_changes_between_members_as_percent_of_their_mean_size": 16.7}}}, {"quantity": "the whole precursor's adsorption energy on the layer with one molecule missing, in eV", "methods_and_checks": ["Plane-wave PAW DFT on slabs in the DFT code. Learned potentials proposed the structures, r²SCAN+rVV10 converged them, and any other method is a single point on those. Energies have no zero-point terms. Each member has the fastest of its searched reactions, by transition-state theory at 250 °C and 10 Pa, so the sort can change along the series. A product can fall back until its by-product leaves, or until a further step uses it up, which is assumed to take a second. An H atom that splits off an arriving molecule on a metal is assumed not to return. The layer is one packing in a small periodic cell, on an ideal slab, and a missing molecule repeats in every cell. A real layer has a range of gaps, and boundaries and dirt, and can spread aside to make room. A co-reactant can also change it, as by hydrolysing a silane's remaining ligands. So these numbers don't say whether a real film grows. No barrier in a layer has been checked against a measurement. Forty cases on layers were searched again, from another seed and with twice the effort. In r²SCAN+rVV10, 76 bound states moved by 0.06 eV on average (5% of the binding), and three were lower by 0.2 to 0.9 eV. 126 reactions' tops moved by 0.15 eV (13% of their mean distance from the gas's level): 12 were lower by 0.2 to 1.3 eV, and 14 higher by 0.2 to 1.0. So the fastest rate at 250 °C moved over a hundredfold on 17 of 75 faces. Both searches share their potentials and their rules for sites, and can miss the same path. These are calculated steps on ideal slabs, and no forecast of whether or where a film grows, even where the methods agree. A rule that we built on such steps called 22 of 50 published cases of selective deposition rightly (44%), where always saying “no selectivity” gets 25."], "members": [{"member": "BuSH [butanethiol]", "r²SCAN+rVV10": -1.7, "rev-vdW-DF2": -1.5, "optB88-vdW": -1.72, "HSE06-D3(BJ)": -1.92, "ωB97M-V": -1.82}, {"member": "SiMe₃(NMe₂) [(dimethylamino)trimethylsilane]", "r²SCAN+rVV10": -2.24, "rev-vdW-DF2": -1.8, "optB88-vdW": -2.1, "HSE06-D3(BJ)": -2.46, "ωB97M-V": -2.44}, {"member": "aniline", "r²SCAN+rVV10": -1.7, "rev-vdW-DF2": -1.31, "optB88-vdW": -1.66, "HSE06-D3(BJ)": -1.95, "ωB97M-V": -2.09}], "agreement": {"margin": 0.1, "all methods": {"on_each_member's_sign": {"agree": 3, "disagree": 0}, "on_each_pair's_order": {"agree": 2, "disagree": 1}}, "rev-vdW-DF2 against r²SCAN+rVV10": {"on_each_member's_sign": {"agree": 3, "disagree": 0}, "on_each_pair's_order": {"agree": 2, "disagree": 0, "too_close_to_tell": 1}, "mean_difference": 0.343, "mean_absolute_difference_as_percent_of_the_mean_size": 18.3, "mean_absolute_difference_in_changes_between_members_as_percent_of_their_mean_size": 44.4}, "optB88-vdW against r²SCAN+rVV10": {"on_each_member's_sign": {"agree": 3, "disagree": 0}, "on_each_pair's_order": {"agree": 2, "disagree": 0, "too_close_to_tell": 1}, "mean_difference": 0.0533, "mean_absolute_difference_as_percent_of_the_mean_size": 3.5, "mean_absolute_difference_in_changes_between_members_as_percent_of_their_mean_size": 29.6}, "HSE06-D3(BJ) against r²SCAN+rVV10": {"on_each_member's_sign": {"agree": 3, "disagree": 0}, "on_each_pair's_order": {"agree": 2, "disagree": 0, "too_close_to_tell": 1}, "mean_difference": -0.23, "mean_absolute_difference_as_percent_of_the_mean_size": 12.2, "mean_absolute_difference_in_changes_between_members_as_percent_of_their_mean_size": 5.6}, "ωB97M-V against r²SCAN+rVV10": {"on_each_member's_sign": {"agree": 3, "disagree": 0}, "on_each_pair's_order": {"agree": 2, "disagree": 0, "too_close_to_tell": 1}, "mean_difference": -0.237, "mean_absolute_difference_as_percent_of_the_mean_size": 12.6, "mean_absolute_difference_in_changes_between_members_as_percent_of_their_mean_size": 50.0}}}, {"quantity": "the energy of the fastest reaction's top on the layer with one molecule missing, from the reactants, in eV", "methods_and_checks": ["Plane-wave PAW DFT on slabs in the DFT code. Learned potentials proposed the structures, r²SCAN+rVV10 converged them, and any other method is a single point on those. Energies have no zero-point terms. Each member has the fastest of its searched reactions, by transition-state theory at 250 °C and 10 Pa, so the sort can change along the series. A product can fall back until its by-product leaves, or until a further step uses it up, which is assumed to take a second. An H atom that splits off an arriving molecule on a metal is assumed not to return. The layer is one packing in a small periodic cell, on an ideal slab, and a missing molecule repeats in every cell. A real layer has a range of gaps, and boundaries and dirt, and can spread aside to make room. A co-reactant can also change it, as by hydrolysing a silane's remaining ligands. So these numbers don't say whether a real film grows. No barrier in a layer has been checked against a measurement. Forty cases on layers were searched again, from another seed and with twice the effort. In r²SCAN+rVV10, 76 bound states moved by 0.06 eV on average (5% of the binding), and three were lower by 0.2 to 0.9 eV. 126 reactions' tops moved by 0.15 eV (13% of their mean distance from the gas's level): 12 were lower by 0.2 to 1.3 eV, and 14 higher by 0.2 to 1.0. So the fastest rate at 250 °C moved over a hundredfold on 17 of 75 faces. Both searches share their potentials and their rules for sites, and can miss the same path. These are calculated steps on ideal slabs, and no forecast of whether or where a film grows, even where the methods agree. A rule that we built on such steps called 22 of 50 published cases of selective deposition rightly (44%), where always saying “no selectivity” gets 25."], "members": [{"member": "BuSH [butanethiol]", "note": "O–H* + ZrCl₄ → O–ZrCl₃* + HCl. Somewhere on its path other bonds changed too, or an inhibitor was pushed up.", "r²SCAN+rVV10": -0.72, "rev-vdW-DF2": -0.59, "optB88-vdW": -0.81, "HSE06-D3(BJ)": -0.86, "ωB97M-V": -0.75}, {"member": "SiMe₃(NMe₂) [(dimethylamino)trimethylsilane]", "note": "O–H* + ZrCl₄ → O–ZrCl₃* + HCl. Somewhere on its path other bonds changed too, or an inhibitor was pushed up.", "r²SCAN+rVV10": -1.36, "rev-vdW-DF2": -1.07, "optB88-vdW": -1.31, "HSE06-D3(BJ)": -1.65, "ωB97M-V": -1.39}, {"member": "aniline", "note": "O–H* + ZrCl₄ → O–ZrCl₃* + HCl. Somewhere on its path other bonds changed too, or an inhibitor was pushed up.", "r²SCAN+rVV10": -0.46, "rev-vdW-DF2": -0.19, "optB88-vdW": -0.52, "HSE06-D3(BJ)": -0.65, "ωB97M-V": -0.79}], "agreement": {"margin": 0.1, "all methods": {"on_each_member's_sign": {"agree": 3, "disagree": 0}, "on_each_pair's_order": {"agree": 2, "disagree": 0, "too_close_to_tell": 1}}, "rev-vdW-DF2 against r²SCAN+rVV10": {"on_each_member's_sign": {"agree": 3, "disagree": 0}, "on_each_pair's_order": {"agree": 3, "disagree": 0}, "mean_difference": 0.23, "mean_absolute_difference_as_percent_of_the_mean_size": 27.2, "mean_absolute_difference_in_changes_between_members_as_percent_of_their_mean_size": 17.8}, "optB88-vdW against r²SCAN+rVV10": {"on_each_member's_sign": {"agree": 3, "disagree": 0}, "on_each_pair's_order": {"agree": 3, "disagree": 0}, "mean_difference": -0.0333, "mean_absolute_difference_as_percent_of_the_mean_size": 7.9, "mean_absolute_difference_in_changes_between_members_as_percent_of_their_mean_size": 15.6}, "HSE06-D3(BJ) against r²SCAN+rVV10": {"on_each_member's_sign": {"agree": 3, "disagree": 0}, "on_each_pair's_order": {"agree": 3, "disagree": 0}, "mean_difference": -0.207, "mean_absolute_difference_as_percent_of_the_mean_size": 24.4, "mean_absolute_difference_in_changes_between_members_as_percent_of_their_mean_size": 16.7}, "ωB97M-V against r²SCAN+rVV10": {"on_each_member's_sign": {"agree": 3, "disagree": 0}, "on_each_pair's_order": {"agree": 2, "disagree": 0, "too_close_to_tell": 1}, "mean_difference": -0.13, "mean_absolute_difference_as_percent_of_the_mean_size": 15.4, "mean_absolute_difference_in_changes_between_members_as_percent_of_their_mean_size": 33.3}}}]}